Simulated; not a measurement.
{"formula": "Tl2W2O7", "space_group": "P2_1/c", "property": "orbital make-up of the electronic states", "method": {"name": "r²SCAN, with Löwdin's projections of the states", "program": "our DFT code", "known_error": "In our tests on 61 crystals, our DFT code and VASP agreed within 0.05 eV on a centre and 1 point on a share nine times in ten, but another choice of orbitals often changes a share by 10 to 60% of itself, and typically moves a centre by 0.1 eV, or by 0.3 for an early metal's d and 0.7 for a metal's p."}, "notes": ["Our DFT code projects the states on free atoms' orbitals, made orthogonal by Löwdin's method, and our own script averages over energy, so counts and shares are approximate.", "A shell's centre is the mean energy of the middle 80% of its filled states, over all its element's atoms, and its marks are the means around their 10% and 90% points. Its count includes its share of the bonds, so a formally empty shell has one too.", "What a shell has below the lowest energy that is counted, as in the 2s bands of N, O and F, is left out, so its count can be short.", "Energies are from the valence-band top, and states are counted down to −12 eV, or −17 for Tl 6s. A shell may have gaps between its marks, so its centre is a mean and needn't be a level. Weight in a distant band can pull a mark far out, and the centre too.", "The shares of the highest filled and the lowest empty state are means over any states that are degenerate with them. Those within 0.3 eV can differ, since a flatter band nearby can outweigh that state.", "The rest of the states lies in shells that aren't named, such as most elements' outer s, or in no orbital, as between the atoms. Most metals' empty p shells aren't projected on, so their neighbours' counts and shares take in part of that weight.", "These states are calculated without spin–orbit coupling, which would split Tl 6p and W 5d.", "The remaining notes are on the crystal's structure and ground state.", "The gap in r²SCAN is typically 20 to 30% too narrow, by our tests."], "structure": {"cell": {"a": 3.931, "b": 14.335, "c": 6.01, "beta": 90.26}, "sites": [["Tl", "4e", 0.472, 0.1744, 0.1972], ["W", "4e", 0.0566, 0.5629, 0.7807], ["O", "2a", 0, 0, 0], ["O", "4e", 0.003, 0.578, 0.0886], ["O", "4e", 0.005, 0.679, 0.6907], ["O", "4e", 0.4893, 0.0536, 0.7223]], "relaxed_in": "r²SCAN", "starting_structure": "a guess, made by putting other elements into another crystal's structure, and relaxing or resizing it with learned potentials"}, "values": {"filled_shells": {"Tl 6s": {"electrons_per_atom": 1.8, "centre_eV": -2.88, "lower_mark_eV": -5.6, "upper_mark_eV": -0.6}, "Tl 6p": {"electrons_per_atom": 0.5, "centre_eV": -3.46, "lower_mark_eV": -5.8, "upper_mark_eV": -1.2}, "W 5d": {"electrons_per_atom": 3.1, "centre_eV": -4.72, "lower_mark_eV": -6.4, "upper_mark_eV": -2.8}, "O 2p": {"electrons_per_atom": 4.8, "centre_eV": -3.02, "lower_mark_eV": -5.7, "upper_mark_eV": -1.1}}, "shares_within_0.3_eV_of_the_valence_band_top_percent": {"O 2p": 62, "Tl 6s": 32, "W 5d": 2, "Tl 6p": 1, "the rest": 2}, "shares_within_0.3_eV_of_the_conduction_band_bottom_percent": {"W 5d": 70, "O 2p": 24, "Tl 6p": 3, "the rest": 3}, "shares_of_the_highest_filled_state_percent": {"O 2p": 62, "Tl 6s": 33, "W 5d": 2, "the rest": 2}, "shares_of_the_lowest_empty_state_percent": {"W 5d": 70, "O 2p": 23, "Tl 6p": 3, "the rest": 3}}, "ground_state": {"method": "r²SCAN", "program": "our DFT code", "energy_above_hull_meV_per_atom": 0, "magnetic_order": "none"}, "run_times": {"this_property": ["Our DFT code, r²SCAN single point with density of states (22 atoms, 84 k-points, 504-point k-mesh for the density of states): 62 s on 16 vCPUs (Intel Xeon)."]}}